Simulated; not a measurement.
{"property": "nucleation of a metal on a surface: a small cluster, flat against heaped", "metal": "Nb", "atoms": 6, "substrate": "monolayer 1T-PtSe₂", "series": ["Nb clusters on monolayer 1T-PtSe₂, by the number of atoms", "Clusters of 6 atoms on monolayer 1T-PtSe₂, by the metal", "Clusters of 6 Nb atoms, by the substrate"], "slab": "It's one free-standing layer. Its cell has 48 atoms.", "method": "Plane-wave PAW DFT, with a dipole correction, a 2×2 k-mesh and 0.03 eV of Gaussian smearing, from which the energies are extrapolated to none. r²SCAN+rVV10 (cutoff 570 eV) chose the structures. PBEsol (420 eV) and rev-vdW-DF2 (420 eV) relaxed those again wherever they give a value, with no wider search. Each of these has its own lattice constant. HSE06+D3(BJ) (420 eV) gives single points on r²SCAN+rVV10's structures. In the DFT code each final energy had a search for lower electronic states with collinear spins, which doesn't try every magnetic order. There is no spin–orbit, zero-point or thermal term, and no vibrations were calculated. The free atom is in each method's lowest state, which needn't be the real atom's.", "search": "The learned potentials PET-MAD-S v1.6.0 and PET-OMat-S v1.0.0 (with D3) and a third one relaxed 550 random, grown and altered starts, and any that split or came within 4.3 Å of its periodic image was dropped. r²SCAN+rVV10 at 450 eV on a 1×1 k-mesh shifted off Γ began to relax 24 of their low structures, and went on with 9, of which 5 had the full settings. A potential also chose some of the relaxations' steps, but every structure here ends on DFT's own forces (at most 0.06 eV/Å, or 0.08 in the other relaxed methods).", "definitions": "A cluster is heaped if an atom sits on top of others, or stands over 1.2 Å above one and clearly further from the slab, so an upright one counts. Any other is called flat, and can be tilted, puckered or even three-dimensional. Either may be a saddle. One under which a bond of the slab has parted counts apart, as reacted. Reactions, alloying and defects weren't searched for. But for their difference, the energies are of the lower of flat and heaped, and a positive binding is a gain.", "known_errors": "This method missed our own marks against measurements. In r²SCAN+rVV10, dimers' binding on metals had a median error of 47% (0.09 eV; always guessing the measured median gives 34%), too strong in 6 of 14, with the right sign in 10 of 11 changes over 0.1 eV. Lone atoms' binding, nearly all on metals, had a median error of 26% (0.53 eV; always guessing the measured median gives 15%), too strong in 21 of 26, with the right sign in 48 of 62 changes over 0.1 eV. Whether the flat cluster of six is the lower gave the observed wetting in 50 of 59 pairs, and wrongly said 'wets' in 9 and 'does not wet' in 0, while guessing that metals alone are wetted gets 50. No nitride, silica or passivated face was among these. A search of twice the effort from another seed, on 25 random pairs of this sort, ended over 0.1 eV lower for 8 of 129 structures and as much higher for 1 (by at most 1.2 eV, or 11% of that one's binding against free atoms). It found 6 forms that the first hadn't, and missed 3. With a denser mesh (and a metal one layer thicker) or a wider sheet, the binding per atom of 12 clusters of four against free atoms moved by at most 0.09 eV (2%). Heaped less flat moved by at most 0.11 eV (10% of its mean size), but for one case whose new search missed the lowest heap, by 2.0 eV.", "doubts": ["Some of these results are doubtful; see the notes after them."], "note": "Its flat form's atoms differ in height by 1.5 Å, so that form isn't a level layer.", "energies_eV": {"binding per atom, against lone adatoms": {"r²SCAN+rVV10": -1.24, "PBEsol": -0.99, "rev-vdW-DF2": -1.19, "HSE06+D3(BJ)": -1.38}, "energy per atom over the bulk metal": {"r²SCAN+rVV10": 2.04, "PBEsol": 2.02, "rev-vdW-DF2": 1.99}, "binding per atom, against free atoms": {"r²SCAN+rVV10": 4.72, "PBEsol": 5.68, "rev-vdW-DF2": 5.35, "HSE06+D3(BJ)": 4.8}, "binding against two clusters, of 3 and 3 atoms": {"r²SCAN+rVV10": 2.34, "PBEsol": 2.31, "rev-vdW-DF2": 2.3}}, "agreement_on_the_sign": {"binding per atom, against lone adatoms": "all 4 methods agree"}, "reacted_over_the_lowest_intact_in_r²SCAN+rVV10_eV": -12.97, "structures_in_r²SCAN+rVV10": {"surface_cell_ang": [[14.74, 0.0], [7.37, 12.76]], "flat": {"shape": "three-dimensional", "raised_atoms": 0, "distances_between_neighbours_ang": [2.41, 2.46, 2.52, 2.56, 2.59, 2.69, 2.79, 2.79, 2.88], "each_atom's_nearest_in_the_slab_ang": ["Se 2.54", "Se 2.61", "Se 2.63", "Se 2.65", "Se 2.48, Se 2.58, Se 2.71", "Se 2.43, Se 2.58, Se 2.73, Pt 2.76"], "heights_over_the_clean_slab's_highest_atom_but_H_ang": [2.73, 2.33, 2.83, 2.14, 1.41, 1.29], "largest_move_of_a_slab_atom_but_H_ang": 0.59, "bader_charge_e": 2.95, "atoms'_Hirshfeld_moments_muB": [0.3, 0.3, 0.2, -0.1, -0.6, 0.7], "moment_of_the_cell_muB": 2.0, "highest_filled_and_lowest_empty_level_on_the_mesh_from_the_vacuum_eV": [-3.81, -3.72], "binding_within_the_cluster_lifted_off_and_frozen_eV": 17.29, "binding_of_that_frozen_cluster_to_the_slab_eV": 9.33, "distance_to_its_periodic_image_ang": 8.1, "atoms_from_its_middle_ang": ["Nb -0.41 -1.89 0.61", "Nb 1.51 -0.39 0.21", "Nb -1.18 0.50 0.71", "Nb 0.49 2.09 0.02", "Nb 1.46 -3.03 -0.71", "Nb -1.87 2.73 -0.83"], "nearest_slab_atoms_ang": ["Se -2.19 0.49 -1.72", "Se -0.57 -2.25 -1.90", "Se 3.45 -2.19 -2.11", "Se -0.18 4.15 -2.17", "Se 1.46 0.83 -2.10", "Se 1.63 -5.38 -2.05", "Se -3.84 4.16 -2.07", "Pt -2.04 3.18 -3.55", "Pt 1.70 -3.33 -3.56"]}, "heaped": {"shape": "three-dimensional", "raised_atoms": 1, "distances_between_neighbours_ang": [2.51, 2.51, 2.56, 2.57, 2.59, 2.67, 2.68, 2.82, 2.86, 2.86], "each_atom's_nearest_in_the_slab_ang": ["Se 2.65, Se 2.92, Se 3.03", "Se 2.50, Se 2.63, Pt 2.74", "Se 2.50, Se 2.63, Pt 2.74", "Se 2.65, Se 2.93, Se 3.03", "Se 2.89", "Se 2.52, Se 2.79, Se 2.79"], "heights_over_the_clean_slab's_highest_atom_but_H_ang": [2.24, 1.38, 1.38, 2.24, 3.42, 2.09], "largest_move_of_a_slab_atom_but_H_ang": 0.99, "bader_charge_e": 3.01, "atoms'_Hirshfeld_moments_muB": [0.5, 0.0, 0.0, 0.5, 0.1, -0.4], "moment_of_the_cell_muB": 1.0, "work_function_eV": 3.6, "binding_within_the_cluster_lifted_off_and_frozen_eV": 18.71, "binding_of_that_frozen_cluster_to_the_slab_eV": 9.62, "distance_to_its_periodic_image_ang": 10.7, "atoms_from_its_middle_ang": ["Nb 0.41 -2.10 0.11", "Nb 2.14 -0.25 -0.75", "Nb 0.85 1.99 -0.74", "Nb -1.62 1.40 0.11", "Nb 0.18 0.10 1.30", "Nb -1.97 -1.14 -0.03"], "nearest_slab_atoms_ang": ["Se -0.22 -0.13 -1.55", "Se 4.31 0.31 -2.14", "Se 2.42 3.57 -2.14", "Pt 0.53 2.49 -3.42", "Pt 2.43 -0.78 -3.42", "Se -1.51 -3.01 -2.05", "Se -3.36 0.20 -2.05", "Se -1.32 3.43 -1.97", "Se 2.31 -2.86 -1.97"]}, "reacted": {"shape": "planar", "distances_between_neighbours_ang": [2.67, 2.82, 3.0, 3.06, 3.15, 3.27, 3.46], "each_atom's_nearest_in_the_slab_ang": ["Se 2.55, Se 2.66, Se 2.70, Pt 2.74, Pt 2.76, Pt 2.77", "Se 2.50, Pt 2.57, Se 2.61, Se 2.64, Pt 2.73", "Se 2.54, Se 2.55, Se 2.71, Pt 2.74, Pt 2.76, Pt 2.90", "Se 2.48, Pt 2.56, Se 2.57, Se 2.67, Pt 2.70", "Se 2.51, Se 2.52, Se 2.55, Se 2.58, Pt 2.67, Se 2.86", "Se 2.51, Se 2.53, Se 2.58, Se 2.71, Se 2.74"], "heights_over_the_clean_slab's_highest_atom_but_H_ang": [-0.5, 0.28, -0.62, -0.04, -0.05, 0.5], "slab_bonds_parted": {"Pt–Se": 16}, "largest_move_of_a_slab_atom_but_H_ang": 1.82, "bader_charge_e": 8.8, "atoms'_Hirshfeld_moments_muB": [0.0, 0.0, 0.0, 0.0, 0.0, 0.0], "moment_of_the_cell_muB": 0.0, "work_function_eV": 4.83, "distance_to_its_periodic_image_ang": 6.3, "atoms_from_its_middle_ang": ["Nb -0.95 1.49 -0.42", "Nb 1.20 -1.88 0.35", "Nb 2.04 0.85 -0.55", "Nb 4.17 -0.90 0.03", "Nb -4.59 1.25 0.02", "Nb -1.87 -0.81 0.57"], "nearest_slab_atoms_ang": ["Se 3.17 -2.29 1.83", "Se -4.85 1.75 -2.42", "Se -0.97 -3.04 1.29", "Se -4.55 -1.17 0.71", "Se -2.36 -0.95 -1.90", "Se 2.66 2.16 -2.63", "Se -1.05 2.25 -2.85", "Se 3.98 1.48 0.97", "Se -7.07 1.29 0.60", "Pt 2.63 -1.43 -1.94", "Pt 0.08 -0.75 -1.66", "Se -2.60 1.41 1.65", "Se 0.44 0.29 1.56", "Pt -5.32 -0.74 -1.59", "Se 6.42 -2.33 -0.14", "Pt 6.45 -0.10 -1.18", "Pt 0.80 3.31 -1.47", "Pt -2.92 3.14 -1.44", "Se -1.05 4.24 -0.05", "Se -4.67 4.11 0.10", "Pt -2.44 -3.28 -0.87", "Pt -6.64 3.10 -1.10", "Pt 0.90 -3.51 -2.17", "Pt 4.71 -3.30 -1.74", "Se 4.94 -1.10 -2.91", "Pt 4.37 3.15 -1.01"]}}, "states_in_HSE06+D3(BJ)": {"flat": {"moment_of_the_cell_muB": 2.0, "highest_filled_and_lowest_empty_level_on_the_mesh_from_the_vacuum_eV": [-3.74, -3.47]}, "heaped": {"moment_of_the_cell_muB": 1.0, "work_function_eV": 3.47}, "clean slab": {"band_edges_from_the_vacuum_on_a_3x3_mesh_through_Gamma_eV": [-6.08, -4.12]}}, "lone_adatom": {"binding_against_the_free_atom_eV": {"r²SCAN+rVV10": 5.96, "PBEsol": 6.67, "rev-vdW-DF2": 6.54, "HSE06+D3(BJ)": 6.19}, "in_r²SCAN+rVV10": {"each_atom's_nearest_in_the_slab_ang": ["Pt 2.45, Se 2.48, Se 2.52, Se 2.60, Se 2.62"], "heights_over_the_clean_slab's_highest_atom_but_H_ang": [-0.94], "slab_bonds_parted": {"Pt–Se": 3}, "largest_move_of_a_slab_atom_but_H_ang": 1.97, "bader_charge_e": 1.67, "atoms'_Hirshfeld_moments_muB": [0.7], "moment_of_the_cell_muB": 1.0, "highest_filled_and_lowest_empty_level_on_the_mesh_from_the_vacuum_eV": [-5.0, -4.76]}}, "free_atom's_unpaired_electrons": {"r²SCAN+rVV10": 5.0, "PBEsol": 5.0, "rev-vdW-DF2": 5.0, "HSE06+D3(BJ)": 5.0}, "bulk_metal_cohesive_energy_eV": {"r²SCAN+rVV10": 6.76, "PBEsol": 7.7, "rev-vdW-DF2": 7.34}, "clean_slab_in_r²SCAN+rVV10": {"band_edges_from_the_vacuum_on_a_3x3_mesh_through_Gamma_eV": [-5.95, -4.36]}, "other_runs": "Those of the lone adatom, the clean slab and the other references are in this pair's record of two atoms, and each smaller cluster's in its own.", "notes_on_the_results": {"doubts": ["The lone adatom lies 0.9 Å below the slab's highest atom but H, and so in the surface or a hollow of it.", "The lone adatom has reacted with the surface and this cluster hasn't, so its bindings against lone adatoms include the cost of undoing that, and don't say how atoms bind when they meet on the intact surface.", "With 2 Nb, a flat structure that was about 0.6 eV lower on the rough settings didn't keep that form as it was relaxed further. So the flat one that is left lies high, and the energies that would rest on it are left out.", "With 4 Nb, a heaped structure that was about 0.9 eV lower on the rough settings didn't keep that form as it was relaxed further. So the heaped one that is left lies high, and the energies that would rest on it are left out.", "With 5 Nb, a heaped structure that was about 0.8 eV lower on the rough settings didn't keep that form as it was relaxed further. So the heaped one that is left lies high, and the energies that would rest on it are left out.", "With 6 Nb, a flat structure that was about 1.1 eV lower on the rough settings didn't keep that form as it was relaxed further. So the flat one that is left lies high, and the energies that would rest on it are left out.", "With 5 and 6 Nb a learned potential gave a lower structure that came too near its periodic image, such as an endless chain, so a larger cell may hold a lower and longer shape.", "No structure on an intact surface was found with 1 Nb, so the energies use the reacted one, and include its reaction.", "With 2, 3, 4, 5 and 6 Nb a reacted structure lies lower in r²SCAN+rVV10, so the intact ones that the energies use are only metastable.", "The program questioned the state or energy of the heaped cluster in HSE06+D3(BJ) (excitonic_instability), the free atom in PBEsol (fractionally_occupied_shell) and the free atom in rev-vdW-DF2 (fractionally_occupied_shell)."]}, "run_times": ["relaxations with a learned potential, and not DFT, 5 runs (54 atoms): 1 to 16 s each on one shared H100.", "search for a cluster's structures on the learned potential PET-MAD-S v1.6.0 (54 atoms): 277 s on 8 vCPUs (Intel Xeon).", "search for a cluster's structures on the learned potential PET-OMat-S v1.0.0 (54 atoms): 587 s on 8 vCPUs (AMD EPYC).", "r²SCAN+rVV10 points of a first look at a cluster, in the DFT code, 10 runs (54 atoms): 15 to 20 s each on one H100.", "r²SCAN+rVV10 points of a first look at a cluster (first steps chosen on PET-OMat-S v1.0.0, corrected to them), in the DFT code, 6 runs (54 atoms): 21 to 28 s each on one H100.", "r²SCAN+rVV10 points of a first look at a cluster (first steps chosen on PET-MAD-S v1.6.0, corrected to them), in the DFT code, 8 runs (54 atoms): 24 to 40 s each on one H100.", "r²SCAN+rVV10 points that relax a cluster (first steps chosen on PET-MAD-S v1.6.0, corrected to them), in the DFT code, 3 runs (54 atoms): 23 to 33 s each on one H100.", "r²SCAN+rVV10 points that relax a cluster, in the DFT code, 5 runs (54 atoms): 14 to 33 s each on one H100.", "r²SCAN+rVV10 points that relax a cluster, with the search for lower states (first steps chosen on PET-MAD-S v1.6.0, corrected to them), in the DFT code, 2 runs (54 atoms): 65 to 129 s each on one H100.", "r²SCAN+rVV10 points that relax a cluster, with the search for lower states, in the DFT code, 3 runs (54 atoms): 42 to 66 s each on one H100.", "r²SCAN+rVV10 points that relax a cluster (first steps chosen on PET-OMat-S v1.0.0, corrected to them), in the DFT code (54 atoms): 30 s on one H100.", "PBEsol points that relax a cluster, with the search for lower states, in the DFT code, 2 runs (54 atoms): 34 to 50 s each on one H100.", "rev-vdW-DF2 points that relax a cluster, with the search for lower states, in the DFT code, 2 runs (54 atoms): 38 to 42 s each on one H100.", "HSE06+D3(BJ) single point of a cluster on its slab, with the search for lower states, in the DFT code, 2 runs (54 atoms): 78 to 86 s each on one H100.", "r²SCAN+rVV10 single points of a cluster lifted off its slab, with the search for lower states, in the DFT code, 2 runs (6 atoms): 26 to 30 s each on one H100."]}